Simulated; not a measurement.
{"property": "cleavage with guests", "host": "RuAl", "host_structure": "B2", "plane": "(1 1 0)", "guest": "V on Ru sites", "coverage": "1.99 per nm², which is 1 in 4 of the plane's own cells", "series": ["The cleavage of B2 RuAl on (1 1 0), with guests on Ru sites, 1 in 4 cells", "The cleavage of B2 RuAl on (1 1 0), with V on Ru sites"], "definition": "The guests lie in an ordered sheet at the cut. The work of separation is the energy to part the crystal at a cut, per unit area, and so is the sum of the two new faces' energies. The rigid one moves the two sides apart with no atom relaxed, and the traction is its slope with the opening. The relaxed work's change for each guest is the guest's energy on the new face less that in the crystal, which is the segregation energy in Rice and Wang's theory of embrittlement. A negative one weakens the crystal. The number of guests is fixed, as in a fast fracture, and every cell is neutral. The relaxed work takes them from their lowest form in the crystal to their lowest on a face, and the rigid one parts the crystal as it has relaxed around them. The rigid values are those of one cut. The cut one layer further along, or one that leaves the guests on the other half, can be weaker. Other defects of the same atoms in the crystal, such as an interstitial guest beside a vacancy, weren't searched, and may be lower. The z axis is the plane's normal, so a slab's upper face is (1 1 0).", "method": "r²SCAN in VASP 6.6.1 (a patched build), on 56 sites that are 14.8 Å thick, in a cell of 7.30 × 7.30 Å at 71°, with about 12.5 Å of vacuum once they're apart. The learned potential PET-MAD ranked the plane's cuts, of which r²SCAN's lowest was taken, and searched the clean faces for a reconstruction in this cell. It then relaxed the guest from the faces' outermost Ru sites, and from each sort of Ru site in the crystal, in 23 relaxations. r²SCAN relaxed the lowest forms, and every value and structure here is DFT's. In the crystal the plane's lattice and the cell's lean were held, and its height relaxed on the coarser mesh, so the traction at no opening isn't quite zero. The guest started from 6 and 2 μB, which VASP spreads over all its valence electrons, so that its d shell gets under half. In the guest's relaxations, the host's own atoms were given moments only on a face whose clean form has some. Proposed forms in which a layer peels off were left out, since in a metastable crystal they begin another phase. So were clean faces on which the search's heat or hard shakes had put an atom on another element's site, or sunk one metal below another, which takes diffusion. The slab's middle, with 8 of its atoms, was held as in the crystal. The rest was relaxed on 12 k-points, and the energy is on 32 k-points, with Methfessel–Paxton smearing of 0.2 eV and, where its faces differ, a dipole correction. A relaxation had that only if the slab has a gap and its two vacuum levels differ by over 1 eV. The closed cell has the same points in the plane, and its cut was opened by lengthening its third vector, with fewer points along that as it opens, which can move the curve's tail by up to 3% of the work. All values are from plane waves to 600 eV and the PAW datasets Ru_sv_GW, Al and V_sv_GW. Stresses were corrected for the basis's Pulay stress. Moments, parallel on each face, were tried on any d elements among the atoms that lose bonds. A magnetic state is given if it's over 4 meV lower, so where moments are just setting in, a traction can be too high by a few per cent of the peak. PBEsol, RPBE and r²SCAN+rVV10 repeated the key energies, and the traction at r²SCAN's peak, as single points on its structures, strained to their own lattices, but for r²SCAN+rVV10, which is on r²SCAN's. The other functionals had the starting moments of r²SCAN's magnetic states, and tried no others. Bader's charges are from critic2. Neighbours are listed out to 3.15 Å, or to 1.22 times the nearest one's distance if that is more, and gaps are those on the k-mesh. There is no spin–orbit coupling, zero-point motion or temperature.", "known_errors": "Values of this sort haven't been checked against measurements. In a few tests, a finer k-mesh, a thicker slab or single points in a second code, our DFT code, moved a guest's change in the relaxed work by about 0.01 eV, or under 1% of its cell's work. A harder search of 9 random cases moved none by over 0.01 eV. Those forms are included, but a face, or a guest on a site, may have a lower one too. The changes in the rigid work and the traction depend far more on the guest's form, and on how it lies to the cut: with N in AlN, two equally low forms give the first as 0.0 and −1.0 eV. ", "doubts": ["Some of these results are doubtful; see the notes after them."], "change_in_the_relaxed_work_eV_per_guest": {"r2SCAN": -0.49, "PBEsol": -0.65, "RPBE": -0.49, "r2SCAN+rVV10": -0.54}, "agreement_on_that_change": "The methods agree on the sign. They span 0.16 eV, or 29% of their mean size.", "change_in_the_relaxed_work_percent": {"r2SCAN": -3.2, "PBEsol": -4.1, "RPBE": -3.7, "r2SCAN+rVV10": -3.2}, "change_in_the_rigid_work_eV_per_guest": {"r2SCAN": 0.01, "PBEsol": 0.06, "RPBE": 0.1, "r2SCAN+rVV10": -0.02}, "change_in_the_peak_traction_percent": {"r2SCAN": -1.9, "PBEsol": -1.1, "RPBE": -0.7, "r2SCAN+rVV10": -1.9}, "agreement_on_the_traction's_change": "A method is within 1.5 percentage points of zero, so the sign is unsure. The methods span 1.2 percentage points, or 86% of their mean size.", "relaxed_work_of_separation_J_per_m2": {"with_guests": {"r2SCAN": 4.71, "PBEsol": 4.86, "RPBE": 3.97, "r2SCAN+rVV10": 5.26}, "clean": {"r2SCAN": 4.87, "PBEsol": 5.06, "RPBE": 4.12, "r2SCAN+rVV10": 5.44}}, "peak_traction_GPa": {"with_guests": {"r2SCAN": 34.7, "PBEsol": 34.5, "RPBE": 29.9, "r2SCAN+rVV10": 36.0}, "clean": {"r2SCAN": 35.3, "PBEsol": 34.9, "RPBE": 30.1, "r2SCAN+rVV10": 36.6}}, "cut": {"bonds_broken_in_the_cell": "16 Ru–Al of 2.58 Å, 8 Ru–Ru of 2.98 Å, 8 Al–Al of 2.98 Å", "outermost_atoms": "4 Ru + 4 Al on both faces", "gap_between_its_atomic_planes_ang": 2.11}, "perfect_crystal_r2SCAN": {"space_group": "Pm-3m (221)", "conventional_cell_to_which_the_indices_refer": {"a_ang": 2.981}, "atoms": [{"element": "Ru", "neighbours_ang": "8 Al at 2.582, 6 Ru at 2.981", "bader_charge_e": -2.05}, {"element": "Al", "neighbours_ang": "8 Ru at 2.582, 6 Al at 2.981", "bader_charge_e": 2.05}]}, "guest_in_the_crystal_r2SCAN": {"distance_from_the_cut's_middle_ang": 1.07, "neighbours_ang": "1 Ru at 2.530, 1 Ru at 2.590, 2 Al at 2.653, 2 Al at 2.735, 2 Al at 2.746, 2 Ru at 2.798, 2 Al at 2.828, 1 Ru at 3.104, 1 Ru at 3.121", "bader_charge_e": 0.82, "expansion_along_the_normal_ang": 0.04, "starts_on_the_coarser_mesh": [{"start": "one of the search's, from 6 μB on the guest", "energy_eV": 0.02, "distance_from_the_cut's_middle_ang": 1.06, "neighbours_ang": "4 Al at 2.730, 4 Al at 2.741, 2 Ru at 2.776, 2 Ru at 2.826, 2 Ru at 2.839"}, {"start": "one of the search's, from 2 μB on the guest", "energy_eV": 0.02, "distance_from_the_cut's_middle_ang": 1.06, "neighbours_ang": "4 Al at 2.729, 4 Al at 2.740, 2 Ru at 2.779, 2 Ru at 2.827, 2 Ru at 2.841"}, {"start": "one of the search's, from 6 μB on the guest", "ended": "as the one given"}], "structure": {"cell_ang": [[5.962, -4.216, 0.0], [5.962, 4.216, 0.0], [0.0, -2.108, 14.792]], "atoms_ang": ["Ru 0.014 2.062 1.009", "Al -1.535 0.036 1.174", "Ru 0.014 4.219 3.153", "Al -1.467 2.096 3.157", "Ru 0.014 6.315 5.270", "Al -1.455 4.211 5.297", "Ru 0.014 8.424 7.400", "Al -1.468 6.321 7.382", "Ru 0.014 10.549 9.523", "Al -1.468 8.422 9.517", "Ru 0.014 12.808 11.830", "Al -1.474 10.535 11.624", "Al -1.633 12.412 13.743", "Ru 3.001 2.113 1.068", "Al 1.563 0.036 1.174", "Ru 2.967 4.209 3.215", "Al 1.495 2.096 3.157", "Ru 2.994 6.317 5.276", "Al 1.483 4.211 5.297", "Ru 3.002 8.426 7.399", "Al 1.496 6.321 7.382", "Ru 2.962 10.536 9.459", "Al 1.496 8.422 9.517", "Ru 2.983 12.655 11.613", "Al 1.503 10.535 11.624", "Ru 2.805 14.681 13.733", "Al 1.661 12.412 13.743", "Ru 5.976 2.243 0.872", "Al 4.486 -0.005 1.054", "Ru 5.976 4.206 3.189", "Al 4.503 2.109 3.144", "Ru 5.976 6.317 5.271", "Al 4.492 4.209 5.295", "Ru 5.976 8.422 7.412", "Al 4.505 6.316 7.376", "Ru 5.976 10.531 9.489", "Al 4.500 8.439 9.535", "Ru 5.976 12.602 11.662", "Al 4.416 10.588 11.493", "Ru 5.976 14.729 13.734", "Al 4.473 12.672 13.732", "Ru 8.951 2.113 1.068", "Al 7.466 -0.005 1.054", "Ru 8.985 4.209 3.215", "Al 7.449 2.109 3.144", "Ru 8.958 6.317 5.276", "Al 7.460 4.209 5.295", "Ru 8.950 8.426 7.399", "Al 7.447 6.316 7.376", "Ru 8.990 10.536 9.459", "Al 7.452 8.439 9.535", "Ru 8.969 12.655 11.613", "Al 7.536 10.588 11.493", "Ru 9.147 14.681 13.733", "Al 7.479 12.672 13.732", "V 0.014 14.492 13.718"]}}, "guest_on_a_face_r2SCAN": {"face": "upper", "height_over_the_host's_outermost_atom_ang": -0.42, "neighbours_ang": "1 Ru at 2.415, 1 Ru at 2.437, 2 Al at 2.567, 2 Ru at 2.774, 4 Al at 2.811", "bader_charge_e": 0.81, "moment_muB": -0.06, "work_function_eV": {"upper_face": 4.67, "lower_face": 4.79}, "moment_muB_per_cell": 1.64, "starts_on_the_coarser_mesh": [{"start": "one of the search's, from 6 μB on the guest", "ended": "as the one given"}, {"start": "one of the search's, from 2 μB on the guest", "energy_eV": 0.0}, {"start": "one of the search's, from 6 μB on the guest", "energy_eV": 0.0}], "structure": {"cell_ang": [[5.962, -4.216, 0.0], [5.962, 4.216, 0.0], [0.0, 0.0, 25.1]], "atoms_ang": ["Ru 0.000 2.110 6.254", "Al -1.491 0.008 6.289", "Ru 0.000 4.220 8.368", "Al -1.490 2.110 8.355", "Ru 0.000 6.325 10.464", "Al -1.488 4.219 10.468", "Ru 0.000 8.431 12.574", "Al -1.490 6.324 12.574", "Ru 0.000 10.538 14.730", "Al -1.477 8.417 14.712", "Ru 0.000 12.874 17.038", "Al -1.463 10.538 16.830", "Al -1.601 12.476 18.986", "Ru 2.991 2.110 6.259", "Al 1.492 0.008 6.289", "Ru 2.981 4.218 8.373", "Al 1.491 2.110 8.355", "Ru 2.984 6.325 10.460", "Al 1.489 4.219 10.468", "Ru 2.981 8.431 12.574", "Al 1.491 6.324 12.574", "Ru 2.924 10.539 14.638", "Al 1.478 8.417 14.712", "Ru 2.979 12.647 16.810", "Al 1.464 10.538 16.830", "Ru 2.754 14.749 18.900", "Al 1.602 12.476 18.986", "Ru 5.962 2.110 6.266", "Al 4.471 -0.004 6.289", "Ru 5.962 4.216 8.367", "Al 4.473 2.110 8.367", "Ru 5.962 6.325 10.454", "Al 4.474 4.214 10.468", "Ru 5.962 8.431 12.574", "Al 4.472 6.324 12.574", "Ru 5.962 10.539 14.685", "Al 4.485 8.444 14.711", "Ru 5.962 12.424 17.029", "Al 4.302 10.542 16.605", "Ru 5.962 14.753 18.910", "Al 4.364 12.807 18.979", "Ru 8.934 2.110 6.259", "Al 7.454 -0.004 6.289", "Ru 8.943 4.218 8.373", "Al 7.451 2.110 8.367", "Ru 8.940 6.325 10.460", "Al 7.451 4.214 10.468", "Ru 8.943 8.431 12.574", "Al 7.453 6.324 12.574", "Ru 9.001 10.539 14.638", "Al 7.439 8.444 14.711", "Ru 8.946 12.647 16.810", "Al 7.622 10.542 16.605", "Ru 9.171 14.749 18.900", "Al 7.561 12.807 18.979", "V 0.000 14.746 18.563"]}}, "clean_slab_r2SCAN": {"work_function_eV": 4.8, "moment_muB_per_cell": 2.61, "largest_move_from_the_crystal's_sites_ang": 0.04}, "rigid_opening_with_guests_r2SCAN": {"columns": ["opening_ang", "energy_J_per_m2", "traction_GPa", "largest_moment_muB"], "rows": ["0 | 0.0 | 0.03 | –", "0.25 | 0.383 | 26.8 | –", "0.45 | 1.007 | 34.3 | –", "0.53 | 1.282 | 34.7 | 0.64", "0.65 | 1.692 | 33.8 | 1.03", "0.9 | 2.484 | 29.1 | 1.38", "1.4 | 3.626 | 17.0 | 1.55", "2.2 | 4.479 | 6.04 | 1.6", "apart | 4.881 | – | 1.59"]}, "rigid_opening_clean_r2SCAN": {"columns": ["opening_ang", "energy_J_per_m2", "traction_GPa", "largest_moment_muB"], "rows": ["0 | 0.0 | 0.04 | –", "0.25 | 0.389 | 27.1 | –", "0.45 | 1.019 | 34.6 | –", "0.53 | 1.299 | 35.3 | –", "0.65 | 1.712 | 34.2 | 0.27", "0.9 | 2.511 | 29.4 | 0.34", "1.4 | 3.653 | 16.9 | 0.35", "2.2 | 4.492 | 5.88 | 0.33", "apart | 4.876 | – | 0.32"]}, "notes_on_the_results": {"doubts": ["From either of two starts, a single point for PBEsol's value kept under half the moments of the state that it repeats, so it may be another magnetic state's.", "From either of two starts, a single point for RPBE's value kept under half the moments of the state that it repeats, so it may be another magnetic state's.", "r²SCAN gave the host's atoms at the faces moments of up to 0.57 μB, though the crystal isn't a magnet. It tends to overstate metals' magnetism."]}, "run_times": ["r²SCAN relaxation of the crystal, in VASP (2 atoms): 242 s on 16 vCPUs (AMD EPYC).", "a search of cuts and their faces on the learned potential PET-MAD (14 atoms): 96 s on 16 vCPUs (AMD EPYC).", "r²SCAN relaxation of a slab, in VASP, 2 runs (14 atoms): 678 to 755 s each on 16 vCPUs (AMD EPYC, Intel Xeon).", "r²SCAN relaxation of a slab, from a shake, in VASP (14 atoms): 1,520 s on 16 vCPUs (AMD EPYC).", "a search of faces in a wider cell on the learned potential PET-MAD (56 atoms): 302 s on 16 vCPUs (AMD EPYC).", "r²SCAN relaxation of a slab, in VASP, 12 runs (56 atoms): 4,030 to 20,272 s each on 32 vCPUs (AMD EPYC, Intel Xeon).", "r²SCAN relaxation of a slab, from a shake, in VASP (56 atoms): 13,866 s on 32 vCPUs (AMD EPYC).", "a search of a guest's sites on the learned potential PET-MAD (56 atoms): 159 s on 16 vCPUs (Intel Xeon).", "r²SCAN single point of the closed cell, in VASP, 3 runs (56 atoms): 1,090 to 2,546 s each on 32 vCPUs (AMD EPYC, Intel Xeon).", "r²SCAN single point of a slab, in VASP, 6 runs (56 atoms): 4,129 to 11,036 s each on 32 vCPUs (AMD EPYC, Intel Xeon).", "r²SCAN single point of a partly opened cut, in VASP, 14 runs (56 atoms): 2,072 to 13,225 s each on 32 vCPUs (AMD EPYC, Intel Xeon).", "PBEsol relaxation of the crystal, in VASP (2 atoms): 28 s on 16 vCPUs (AMD EPYC).", "PBEsol single point of the closed cell, in VASP, 2 runs (56 atoms): 920 to 1,785 s each on 32 vCPUs (AMD EPYC).", "PBEsol single point of a slab, in VASP, 8 runs (56 atoms): 2,849 to 8,408 s each on 32 vCPUs (AMD EPYC, Intel Xeon).", "PBEsol single point of a partly opened cut, in VASP, 3 runs (56 atoms): 1,486 to 13,082 s each on 32 vCPUs (AMD EPYC, Intel Xeon).", "RPBE relaxation of the crystal, in VASP (2 atoms): 31 s on 16 vCPUs (AMD EPYC).", "RPBE single point of the closed cell, in VASP, 2 runs (56 atoms): 760 to 1,482 s each on 32 vCPUs (Intel Xeon).", "RPBE single point of a slab, in VASP, 8 runs (56 atoms): 4,161 to 10,511 s each on 32 vCPUs (AMD EPYC, Intel Xeon).", "RPBE single point of a partly opened cut, in VASP, 3 runs (56 atoms): 1,496 to 7,009 s each on 32 vCPUs (AMD EPYC).", "r²SCAN+rVV10 single point of the closed cell, in VASP, 2 runs (56 atoms): 1,376 to 1,974 s each on 32 vCPUs (Intel Xeon).", "r²SCAN+rVV10 single point of a slab, in VASP, 6 runs (56 atoms): 3,779 to 14,583 s each on 32 vCPUs (AMD EPYC, Intel Xeon).", "r²SCAN+rVV10 single point of a partly opened cut, in VASP, 2 runs (56 atoms): 1,692 to 6,455 s each on 32 vCPUs (Intel Xeon).", "r²SCAN relaxation of the crystal with its guest, in VASP, 4 runs (56 atoms): 3,197 to 19,007 s each on 32 vCPUs (AMD EPYC).", "r²SCAN trial of moments, in VASP, 6 runs (56 atoms): 2,179 to 4,099 s each on 32 vCPUs (AMD EPYC, Intel Xeon)."]}